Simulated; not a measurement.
{"material": "P4/nmm ZrSiSe(001) on P-3m1 BaMg₂P₂(0001)", "family": "metals on semiconductors and insulators", "design": {"substrate": "BaMg2P2", "film": "ZrSiSe", "fit": 1}, "method": "One abrupt interface between two stoichiometric slabs in vacuum, at 0 K, with the film strained to the substrate. Indices are on the axes of each space group's standard setting. Each crystal was relaxed beforehand in r²SCAN+rVV10 in VASP. The learned potential PET-MAD ranked its faces and endings, and with D3 chose the arrangement, and but for magnetic metals and some other magnets set the film's thinning and inner displacements and each slab's far face, which DFT holds as they are. r²SCAN+rVV10 in our DFT code (PAW, 480 eV, dipole correction) relaxed up to 6 Å on each side of the interface, and the same atoms of each slab alone, for up to three pairs of endings. The values are those of the pair with the highest work of separation less the cost of its two cuts, which is the potential's less what the bare slabs gain in DFT. Band edges are those of the unstrained bulk crystals in HSE06, plus any spin–orbit shift from r²SCAN in VASP, lined up by the atoms' potentials in each slab's middle, and followed to the interface along any field there.", "check_against_measurements": {"summary": "The barriers were compared with published measurements on 249 pairs, whatever face was measured and with a pair's two barriers related by its measured gap, and were 0.45 eV off for electrons and 0.53 for holes (root mean square), with the largest misses on wide gaps. Their differences between two substrates under one metal beat predicting none, though for electrons only narrowly without the gaps of over 5 eV, but those between two metals on one substrate didn't: they were 0.44 eV off against 0.38, though 70% of those measured at 0.2 eV or more had the right sign. The works were compared with those of 62 pairs, mostly from liquid drops on ceramics or glass and then raised by 28% (the median by which the solid metals' calculated surface energies exceed their liquids' measured surface tensions), and were 0.76 J/m² too high on average, most of all on nitrides, SiC and diamond, and their differences were worse than predicting none (1.04 against 0.54 J/m²). The dipole is unchecked. Where two metals' barriers were calculated to differ by 0.65 eV or more, the measured difference was typically a third of that, so a ranking of metals is the calculation's, and may not hold in real contacts. The 25 electron barriers that were calculated at 0.6 eV or less, with 1.5 eV or more for holes, were 0.5 eV too low on average. About a fifth of the library was added after this comparison: most of its magnets, ordered alloys and semimetals, every crystal of over 24 atoms, and those with Pr, Nd or a noble gas. Eleven electron barriers with those metals, seven of them Cr's, were then 0.77 eV off, or 0.43 without Cr on BN, which was 2.2 eV too low. Three more were stopped unfinished.", "properties": {"electron barrier": {"bar": "missed, with an error in a change of substrate of 0.63 eV, against a bar of 0.40 and 1.31 for predicting no change", "least_change_taken_as_resolved": "0.65 eV"}, "hole barrier": {"bar": "missed, with an error in a change of substrate of 0.80 eV, against a bar of 0.40 and 1.71 for predicting no change", "least_change_taken_as_resolved": "0.8 eV"}}, "failed": {"a barrier's change between two metals on one substrate": "an error of 0.44 eV, against a bar of 0.40 and 0.38 for predicting no change", "work of separation": "an error in a change of 1.04 J/m², against a bar of 0.45 and 0.54 for predicting no change"}}, "known_limit": "Against measurements of liquid metals on crystals with a gap, this method's works of separation did worse than predicting no change. They are those of ideal, clean faces, and can be many times the measured ones, above all on diamond, SiC and nitrides.", "warnings": ["Nothing tests how far the two crystals would react in time, or whether this interface could be grown. Other faces, endings or oxygen contents can give very different values."], "caution": "Some of these results are doubtful; see the notes after them.", "substrate": {"formula": "BaMg2P2", "space_group": "P-3m1", "lattice_lengths_A": [4.35, 4.35, 7.578], "face": "(0001)", "cells_in_the_ending": 1, "outer_planes_before_relaxing": "Mg, P at 0.8 Å, Ba at 2.9 Å", "on_the_relaxed_bare_face": "each element's outermost atom lies at a depth of 0.0 Å for Mg, 0.6 Å for P and 2.7 Å for Ba", "hse06_gap_eV": 1.76, "r2scan_rvv10_gap_without_spin_orbit_coupling_eV": 1.44, "spin_orbit_coupling_included": true, "bare_ionisation_energy_eV": 4.38, "bare_electron_affinity_eV": 2.63}, "film": {"formula": "ZrSiSe", "space_group": "P4/nmm", "lattice_lengths_A": [3.61, 3.61, 8.538], "face": "(001)", "cells_in_the_ending": 1, "outer_planes_before_relaxing": "Se, Zr at 1.0 Å", "on_the_relaxed_bare_face": "each element's outermost atom lies at a depth of 0.0 Å for Se, 1.1 Å for Zr and 3.2 Å for Si", "note": "The lattice lengths are the unstrained crystal's, and the bare levels the strained film's.", "bare_work_function_eV": 4.95}, "fit": "6 cells of ZrSiSe(001) on 5 of BaMg₂P₂(0001), with [010] along [1-100], in 81.9 Å² and 147 atoms; the film is strained by +4.4% and +0.4% in the plane and −2.7% along its normal", "values": {"electron_barrier_eV": 1.54, "hole_barrier_eV": 0.21, "work_of_separation_J_per_m2": 0.61, "shortest_distance_across_A": 2.67, "interface_dipole_eV": 0.78}, "standard_errors": {"electron_barrier_eV": 0.2, "hole_barrier_eV": 0.2, "interface_dipole_eV": 0.2}, "definitions": {"electron_barrier_eV": "The substrate's conduction edge less the Fermi level.", "hole_barrier_eV": "The Fermi level less the substrate's valence edge.", "work_of_separation_J_per_m2": "The energy to part the interface into two relaxed slabs, with the film still strained.", "shortest_distance_across_A": "The shortest distance between an atom of the substrate and one of the film.", "interface_dipole_eV": "How far joining raises the film's levels against the substrate's, from where a common vacuum level puts them.", "standard_errors": "Rough allowances for tied endings, a field in a slab, charge in r²SCAN's bands or a semimetal's gap on the k-mesh. They aren't statistical, and leave out the method's own error."}, "search": ["the learned potential PET-MAD, with D3's dispersion, relaxed 32 placings, and has a work of separation of 0.78 J/m² for this one", "BaMg₂P₂ ends, before relaxing and in one cell of its face, in Mg, P at 0.8 Å, Ba at 2.9 Å", "ZrSiSe ends, before relaxing and in one cell of its face, in Se, Zr at 1.0 Å"], "other_endings": [], "bonding": "shortest distance across 2.67 Å (Se–Mg, the film's atom first); contacts within 1.17 times their covalent radii and 0.7 Å of both atoms' shortest: Se–Mg 6.1 per nm² at 2.67–3.01 Å", "structure": {"cell_A": [[0.0, 7.534, 0.0], [-10.875, -3.767, 0.0], [0.0, 0.0, 51.2]], "symbols": "Mg P Ba P Mg Mg P Ba P Mg Mg P Ba P Mg Mg P Ba P Mg Mg P Ba P Mg Mg P Ba P Mg Mg P Ba P Mg Mg P Ba P Mg Mg P Ba P Mg Mg P Ba P Mg Mg P Ba P Mg Mg P Ba P Mg Mg P Ba P Mg Mg P Ba P Mg Mg P Ba P Mg Se Zr Si Si Zr Se Se Zr Si Si Zr Se Se Zr Si Si Zr Se Se Zr Si Si Zr Se Se Zr Si Si Zr Se Se Zr Si Si Zr Se Se Zr Si Si Zr Se Se Zr Si Si Zr Se Se Zr Si Si Zr Se Se Zr Si Si Zr Se Se Zr Si Si Zr Se Se Zr Si Si Zr Se", "substrate_atoms": 75, "positions_from_the_learned_potential_A": [[-6.53, 1.26, 6.61], [-8.7, 2.51, 7.16], [-8.7, 0.0, 9.35], [-6.52, 1.26, 11.43], [-8.7, 2.51, 12.19], [-6.52, 1.26, 14.05], [-8.7, 2.51, 14.81], [-8.7, 0.0, 16.91], [-6.52, 1.26, 19.01], [-8.7, 2.51, 19.77], [-6.52, 1.26, 21.63], [-8.7, 2.51, 22.38], [-8.7, -0.0, 24.53], [-6.5, 1.24, 26.59], [-8.64, 2.52, 27.3], [-2.18, 1.26, 6.61], [-4.35, 2.51, 7.16], [-4.35, 0.0, 9.35], [-2.17, 1.26, 11.43], [-4.35, 2.51, 12.19], [-2.17, 1.26, 14.05], [-4.35, 2.51, 14.81], [-4.35, 0.0, 16.91], [-2.17, 1.26, 19.01], [-4.35, 2.51, 19.77], [-2.17, 1.26, 21.63], [-4.35, 2.51, 22.38], [-4.35, -0.01, 24.54], [-2.18, 1.24, 26.6], [-4.34, 2.52, 27.29], [-4.36, 5.02, 6.61], [-6.53, -1.26, 7.16], [-6.52, 3.77, 9.35], [-4.35, 5.02, 11.43], [-6.52, -1.26, 12.19], [-4.35, 5.02, 14.05], [-6.52, -1.26, 14.81], [-6.52, 3.77, 16.91], [-4.35, 5.02, 19.01], [-6.52, -1.26, 19.77], [-4.35, 5.02, 21.63], [-6.52, -1.26, 22.38], [-6.53, 3.77, 24.53], [-4.36, 5.02, 26.57], [-6.58, -1.24, 27.31], [-8.71, -2.51, 6.61], [-0.0, 2.51, 7.16], [-10.87, -3.76, 9.35], [-8.7, -2.51, 11.43], [-0.0, 2.51, 12.19], [-8.7, -2.51, 14.05], [-0.0, 2.51, 14.81], [0.0, 0.0, 16.91], [-8.7, -2.51, 19.01], [-0.0, 2.51, 19.77], [-8.7, -2.51, 21.63], [-0.0, 2.51, 22.38], [-0.01, 7.53, 24.53], [-8.74, -2.52, 26.57], [-0.03, 2.52, 27.29], [-0.01, 5.02, 6.61], [-2.18, 6.28, 7.16], [-2.17, 3.77, 9.35], [-0.0, 5.02, 11.43], [-2.17, 6.28, 12.19], [-0.0, 5.02, 14.05], [-2.17, 6.28, 14.81], [-2.17, 3.77, 16.91], [-0.0, 5.02, 19.01], [-2.17, 6.28, 19.77], [-0.0, 5.02, 21.63], [-2.17, 6.28, 22.38], [-2.17, 3.77, 24.54], [-10.84, 1.25, 26.57], [-2.14, 6.29, 27.34], [-9.61, -2.85, 44.59], [-7.8, -0.97, 43.51], [-7.8, 4.69, 41.38], [-9.61, -0.97, 41.37], [-9.61, -2.85, 39.24], [-7.8, -0.97, 38.26], [-9.61, -2.85, 36.19], [-7.8, -0.97, 35.21], [-7.8, 4.68, 33.09], [-9.61, -0.97, 33.07], [-9.61, -2.85, 30.96], [-7.76, -0.97, 29.88], [-9.61, 0.92, 44.59], [-7.8, 2.8, 43.51], [-7.8, 0.92, 41.38], [-9.61, 2.8, 41.37], [-9.61, 0.92, 39.24], [-7.8, 2.8, 38.26], [-9.61, 0.92, 36.19], [-7.8, 2.8, 35.21], [-7.8, 0.92, 33.09], [-9.62, 2.8, 33.07], [-9.61, 0.92, 30.97], [-7.82, 2.8, 29.9], [-2.36, 0.92, 44.59], [-0.55, 2.8, 43.51], [-0.55, 0.92, 41.38], [-2.36, 2.8, 41.37], [-2.36, 0.92, 39.24], [-0.55, 2.8, 38.26], [-2.36, 0.92, 36.19], [-0.55, 2.8, 35.21], [-0.55, 0.92, 33.09], [-2.36, 2.8, 33.07], [-2.36, 0.91, 30.97], [-0.53, 2.81, 29.92], [-2.36, 4.69, 44.59], [-0.55, 6.57, 43.51], [-0.55, 4.69, 41.38], [-2.36, 6.57, 41.37], [-2.36, 4.68, 39.24], [-0.55, 6.57, 38.26], [-2.36, 4.68, 36.19], [-0.55, 6.57, 35.21], [-0.55, 4.69, 33.09], [-2.36, 6.57, 33.08], [-2.36, 4.7, 30.98], [-0.58, 6.57, 29.87], [-5.99, 0.92, 44.59], [-4.17, 2.8, 43.51], [-4.17, 0.92, 41.38], [-5.99, 2.8, 41.37], [-5.99, 0.92, 39.24], [-4.17, 2.8, 38.26], [-5.98, 0.92, 36.19], [-4.17, 2.8, 35.21], [-4.17, 0.92, 33.09], [-5.99, 2.8, 33.07], [-5.98, 0.91, 30.97], [-4.18, 2.81, 29.93], [-5.99, 4.69, 44.59], [-4.17, -0.97, 43.51], [-4.17, 4.69, 41.38], [-5.99, -0.97, 41.37], [-5.99, 4.68, 39.24], [-4.17, -0.97, 38.26], [-5.98, 4.68, 36.19], [-4.17, -0.97, 35.21], [-4.17, 4.69, 33.09], [-5.98, -0.96, 33.08], [-5.98, 4.7, 30.98], [-4.16, -0.96, 29.87]], "relaxed_positions_A": [[-6.53, 1.26, 6.61], [-8.7, 2.51, 7.16], [-8.7, 0.0, 9.35], [-6.52, 1.26, 11.43], [-8.7, 2.51, 12.19], [-6.52, 1.26, 14.05], [-8.7, 2.51, 14.81], [-8.7, 0.0, 16.91], [-6.52, 1.26, 19.01], [-8.7, 2.51, 19.77], [-6.52, 1.26, 21.63], [-8.7, 2.51, 22.38], [-8.69, -0.0, 24.51], [-6.49, 1.24, 26.61], [-8.66, 2.52, 27.29], [-2.18, 1.26, 6.61], [-4.35, 2.51, 7.16], [-4.35, 0.0, 9.35], [-2.17, 1.26, 11.43], [-4.35, 2.51, 12.19], [-2.17, 1.26, 14.05], [-4.35, 2.51, 14.81], [-4.35, 0.0, 16.91], [-2.17, 1.26, 19.01], [-4.35, 2.51, 19.77], [-2.17, 1.26, 21.63], [-4.35, 2.51, 22.38], [-4.35, -0.0, 24.51], [-2.18, 1.24, 26.62], [-4.34, 2.52, 27.28], [-4.36, 5.02, 6.61], [-6.53, -1.26, 7.16], [-6.52, 3.77, 9.35], [-4.35, 5.02, 11.43], [-6.52, -1.26, 12.19], [-4.35, 5.02, 14.05], [-6.52, -1.26, 14.81], [-6.52, 3.77, 16.91], [-4.35, 5.02, 19.01], [-6.52, -1.26, 19.77], [-4.35, 5.02, 21.63], [-6.52, -1.26, 22.38], [-6.53, 3.77, 24.51], [-4.36, 5.02, 26.59], [-6.57, -1.24, 27.31], [-8.71, -2.51, 6.61], [-0.0, 2.51, 7.16], [-10.87, -3.76, 9.35], [-8.7, -2.51, 11.43], [0.0, 2.51, 12.19], [-8.7, -2.51, 14.05], [0.0, 2.51, 14.81], [0.0, 0.0, 16.91], [-8.7, -2.51, 19.01], [0.0, 2.51, 19.77], [-8.7, -2.51, 21.63], [0.0, 2.51, 22.38], [-0.01, 7.53, 24.51], [-8.74, -2.53, 26.59], [-0.02, 2.52, 27.28], [-0.01, 5.02, 6.61], [-2.18, 6.28, 7.16], [-2.17, 3.77, 9.35], [0.0, 5.02, 11.43], [-2.17, 6.28, 12.19], [0.0, 5.02, 14.05], [-2.17, 6.28, 14.81], [-2.17, 3.77, 16.91], [0.0, 5.02, 19.01], [-2.17, 6.28, 19.77], [0.0, 5.02, 21.63], [-2.17, 6.28, 22.38], [-2.17, 3.77, 24.52], [-10.83, 1.25, 26.58], [-2.15, 6.3, 27.32], [-9.61, -2.85, 44.61], [-7.8, -0.96, 43.53], [-7.8, 4.69, 41.41], [-9.62, -0.97, 41.39], [-9.61, -2.85, 39.26], [-7.8, -0.96, 38.28], [-9.61, -2.85, 36.22], [-7.8, -0.96, 35.23], [-7.8, 4.69, 33.09], [-9.61, -0.97, 33.08], [-9.61, -2.85, 30.96], [-7.75, -0.97, 29.87], [-9.61, 0.92, 44.61], [-7.8, 2.8, 43.53], [-7.8, 0.92, 41.41], [-9.62, 2.8, 41.39], [-9.61, 0.92, 39.26], [-7.8, 2.8, 38.28], [-9.61, 0.92, 36.22], [-7.8, 2.8, 35.23], [-7.8, 0.92, 33.09], [-9.61, 2.8, 33.07], [-9.61, 0.92, 30.97], [-7.83, 2.8, 29.89], [-2.36, 0.92, 44.61], [-0.55, 2.8, 43.53], [-0.55, 0.92, 41.41], [-2.37, 2.8, 41.39], [-2.36, 0.92, 39.26], [-0.55, 2.8, 38.28], [-2.36, 0.92, 36.22], [-0.55, 2.8, 35.23], [-0.55, 0.92, 33.09], [-2.36, 2.8, 33.08], [-2.36, 0.91, 30.96], [-0.53, 2.8, 29.91], [-2.36, 4.69, 44.61], [-0.55, 6.57, 43.53], [-0.55, 4.69, 41.41], [-2.37, 6.57, 41.39], [-2.36, 4.69, 39.26], [-0.55, 6.57, 38.28], [-2.36, 4.69, 36.22], [-0.55, 6.57, 35.23], [-0.55, 4.69, 33.1], [-2.36, 6.58, 33.08], [-2.36, 4.7, 30.99], [-0.59, 6.57, 29.88], [-5.99, 0.92, 44.61], [-4.18, 2.8, 43.53], [-4.18, 0.92, 41.41], [-5.99, 2.8, 41.39], [-5.99, 0.92, 39.26], [-4.17, 2.8, 38.28], [-5.99, 0.92, 36.22], [-4.17, 2.8, 35.23], [-4.17, 0.92, 33.1], [-5.99, 2.8, 33.08], [-5.98, 0.91, 30.96], [-4.18, 2.81, 29.92], [-5.99, 4.69, 44.61], [-4.18, -0.96, 43.53], [-4.18, 4.69, 41.41], [-5.99, -0.97, 41.39], [-5.99, 4.69, 39.26], [-4.17, -0.96, 38.28], [-5.99, 4.69, 36.22], [-4.17, -0.96, 35.23], [-4.18, 4.69, 33.1], [-5.98, -0.96, 33.08], [-5.98, 4.7, 30.98], [-4.16, -0.95, 29.89]], "largest_force_eV_per_A": 0.039}, "notes_on_the_results": {"warnings": ["The Fermi level has reached r²SCAN's own valence band, whose carriers hold it back, so the barriers are less sure. The edges are read just behind the relaxed atoms.", "ZrSiSe has few states at its Fermi level, which its faces, strain or doping can therefore move, and it's calculated without spin–orbit coupling."]}, "run_times": ["structure search with the learned potential PET-MAD and D3 (147 atoms): 192 s on 16 vCPUs (AMD EPYC).", "r²SCAN+rVV10 potentials and edges of a bulk crystal in our DFT code (5 atoms): 4 s on 16 vCPUs (AMD EPYC).", "HSE06 band edges of a bulk crystal in our DFT code (5 atoms): 8 s on 16 vCPUs (AMD EPYC).", "r²SCAN+rVV10 relaxation of a slab in our DFT code, 3 runs (72 to 147 atoms): 30 to 640 s each on 16 vCPUs (AMD EPYC, Intel Xeon).", "r²SCAN+rVV10 single point of a slab in our DFT code (147 atoms): 376 s on 60 vCPUs (AMD EPYC).", "r²SCAN+rVV10 single point of a slab in our DFT code, 2 runs (72 to 75 atoms): 199 to 250 s each on 16 vCPUs (AMD EPYC)."]}